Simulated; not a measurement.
{"series": "Adsorption of HfCl4 on NHx-ended nitrides", "what_changes": "the nitride", "about": "These values are gathered from the members' own records, and the series may have further members that aren't given here. A pair of members is compared in the methods that have both. The methods disagree on it if two put it in opposite orders, each by more than any stated margin, and it's otherwise too close to tell if one is within that margin. Signs are counted likewise. A percentage is null where the mean size is within the margin. Agreement between methods doesn't show that they're right.", "quantities": [{"quantity": "adsorption energy, in eV", "methods_and_checks": ["Plane-wave PAW DFT, with one adsorbate in a periodic slab's cell. A learned potential proposed the poses, r²SCAN+rVV10 relaxed the best, and the other functionals took its lowest structure, which they relaxed again on metals and left as it was elsewhere, so another form may be lower in them. Each value is for the lowest structure found in which the adsorbate stays whole, counted from the clean slab and the free adsorbate, and is negative for binding. A member that reacted in every start, or in effect in its lowest structure, is missing. Reactions weren't searched for and no barrier was calculated, so a member with no remark on a lower product may be only metastable too. Members can also differ in their cell, as each one's coverage shows, and unlike surfaces in their slab's thickness and in how fully they're ended."], "members": [{"member": "AlN(0001), with NH₂ on three in four of the top Al atoms and NH₃ on the rest", "note": "1.0 per nm²; Hf bonded to the surface's N at 2.29 Å, hydrogen-bonded; its class is unchecked against measurements", "r²SCAN+rVV10": -1.65, "rev-vdW-DF2": -1.3, "RPBE-D3": -1.36, "HSE06-D3": -1.94, "ωB97M-V": -1.86}, {"member": "β-Si₃N₄(0001) with 6.0 NH₂ and 6.0 NH per nm²", "note": "0.7 per nm²; Hf bonded to the surface's N at 1.99 Å, hydrogen-bonded, with 1 N–H bond of the slab opened; its class is unchecked against measurements", "r²SCAN+rVV10": -1.58, "rev-vdW-DF2": -1.38, "RPBE-D3": -1.43, "HSE06-D3": -1.84, "ωB97M-V": -1.6}, {"member": "TiN(111), with a full layer of NH in the places of the next N", "note": "1.1 per nm²; Hf bonded to the surface's N at 2.28 Å, hydrogen-bonded; its class is unchecked against measurements", "r²SCAN+rVV10": -1.57, "rev-vdW-DF2": -1.31, "vdW-DF2": -0.56}, {"member": "GaN(0001), with NH₂ on three in four of the top Ga atoms and NH₃ on the rest", "note": "1.0 per nm²; Hf bonded to the surface's N at 2.29 Å, hydrogen-bonded; its class is unchecked against measurements", "r²SCAN+rVV10": -1.66, "rev-vdW-DF2": -1.3, "RPBE-D3": -1.31, "HSE06-D3": -1.95, "ωB97M-V": -1.82}, {"member": "θ-TaN(0001), with a full layer of NH in the places of the next N", "note": "1.1 per nm²; Hf bonded to the surface's N at 2.28 Å, hydrogen-bonded; its class is unchecked against measurements", "r²SCAN+rVV10": -1.46, "rev-vdW-DF2": -1.13, "vdW-DF2": -0.42}], "agreement": {"margin": 0.05, "all methods": {"on_each_member's_sign": {"agree": 5, "disagree": 0}, "on_each_pair's_order": {"agree": 4, "disagree": 2, "too_close_to_tell": 4}}, "rev-vdW-DF2 against r²SCAN+rVV10": {"on_each_member's_sign": {"agree": 5, "disagree": 0}, "on_each_pair's_order": {"agree": 4, "disagree": 2, "too_close_to_tell": 4}, "mean_difference": 0.3, "mean_absolute_difference_as_percent_of_the_mean_size": 18.9, "mean_absolute_difference_in_changes_between_members_as_percent_of_their_mean_size": 85.4}, "RPBE-D3 against r²SCAN+rVV10": {"on_each_member's_sign": {"agree": 3, "disagree": 0}, "on_each_pair's_order": {"agree": 0, "disagree": 2, "too_close_to_tell": 1}, "mean_difference": 0.263, "mean_absolute_difference_as_percent_of_the_mean_size": 16.2, "mean_absolute_difference_in_changes_between_members_as_percent_of_their_mean_size": 250.0}, "HSE06-D3 against r²SCAN+rVV10": {"on_each_member's_sign": {"agree": 3, "disagree": 0}, "on_each_pair's_order": {"agree": 2, "disagree": 0, "too_close_to_tell": 1}, "mean_difference": -0.28, "mean_absolute_difference_as_percent_of_the_mean_size": 17.2, "mean_absolute_difference_in_changes_between_members_as_percent_of_their_mean_size": 37.5}, "ωB97M-V against r²SCAN+rVV10": {"on_each_member's_sign": {"agree": 3, "disagree": 0}, "on_each_pair's_order": {"agree": 2, "disagree": 0, "too_close_to_tell": 1}, "mean_difference": -0.13, "mean_absolute_difference_as_percent_of_the_mean_size": 8.0, "mean_absolute_difference_in_changes_between_members_as_percent_of_their_mean_size": 237.5}, "vdW-DF2 against r²SCAN+rVV10": {"on_each_member's_sign": {"agree": 2, "disagree": 0}, "on_each_pair's_order": {"agree": 1, "disagree": 0}, "mean_difference": 1.02, "mean_absolute_difference_as_percent_of_the_mean_size": 67.7, "mean_absolute_difference_in_changes_between_members_as_percent_of_their_mean_size": 27.3}}}]}